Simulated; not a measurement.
{"formula": "ZnSb2F12", "space_group": "P-1", "property": "phonon spectrum", "method": {"name": "harmonic phonons by finite displacements in r²SCAN+rVV10", "program": "The DFT code for the forces and phonopy 4.13 for the interpolation, with our own scripts for the force constants and sums", "known_error": "In our tests of r²SCAN on insulators without moments, the highest optical frequency at Γ, without any longitudinal shift, was typically 1.3% from the measured one (91 crystals) and the entropy at 298 K 1.2% (62), with nine in ten within about 6 and 4%, but one soft polar mode was 30% too low."}, "notes": ["The force constants are from frozen waves at 12 distinct wavevectors, on a superlattice that is at least 10 Å across.", "The LO–TO splitting is from Born charges and ε∞ found by perturbation theory with r²SCAN.", "The optical frequencies at Γ are without the shift of the longitudinal modes.", "The sums over the modes are given whether or not the crystal survives to each temperature, and leave out anharmonicity and thermal expansion.", "An instability between the calculated wavevectors could be missed, as could a weak one to a uniform strain.", "The Debye temperature is that of a Debye spectrum with the same mean frequency, and can lie far from the usual one, which rests on the sound waves.", "The dispersion's lines are in the reciprocal axes of the conventional cell, and run from Γ up to the wave that doubles the primitive cell. A point with * is interpolated, which is least sure for the lowest branches, and can make a real mode imaginary. At ζ = 0 the longitudinal modes have their shift for that direction.", "Wavevectors q are in the reciprocal axes of the conventional cell.", "The values leave out spin–orbit coupling.", "The remaining notes are on the crystal's structure and ground state.", "The gap of a halide in r²SCAN+rVV10 is typically 25 to 35% too narrow, by our tests."], "caution": "Some of these results are doubtful; see the notes after them.", "structure": {"cell": {"a": 4.925, "b": 5.368, "c": 8.499, "alpha": 74.48, "beta": 89.79, "gamma": 62.98}, "sites": [["Zn", "1a", 0, 0, 0], ["Sb", "2i", 0.2621, 0.5117, 0.7331], ["F", "2i", -0.0002, 0.7324, 0.8714], ["F", "2i", 0.036, 0.2588, 0.4489], ["F", "2i", 0.068, 0.2632, 0.8011], ["F", "2i", 0.4539, 0.7454, 0.7134], ["F", "2i", 0.4595, 0.7435, 0.061], ["F", "2i", 0.4606, 0.7447, 0.3698]], "relaxed_in": "r²SCAN+rVV10", "starting_structure": "a guess, made by putting other elements into another crystal's structure, and relaxing or resizing it with learned potentials"}, "values": {"has_imaginary_modes": false, "highest_frequency_cm-1": 724, "optical_frequencies_at_gamma_cm-1": [78, 83, 92, 97, 103, 111, 126, 133, 160, 162, 167, 174, 189, 190, 202, 206, 216, 228, 250, 259, 260, 271, 282, 284, 300, 303, 314, 324, 333, 340, 480, 490, 513, 524, 585, 628, 676, 678, 680, 681, 692, 707], "highest_longitudinal_frequency_at_gamma_cm-1": 724, "frequencies_at_zone_boundary_cm-1": {"q = (0, 0, 1/2)": [33, 34, 47, 62, 67, 77, 106, 110, 117, 119, 132, 154, 168, 171, 186, 186, 192, 201, 210, 220, 242, 249, 256, 270, 274, 283, 287, 296, 309, 314, 327, 334, 354, 481, 491, 513, 524, 619, 628, 677, 678, 681, 682, 708, 713], "q = (0, 1/2, 1/2)": [50, 63, 72, 78, 81, 97, 99, 106, 117, 125, 131, 147, 162, 162, 176, 193, 202, 210, 214, 222, 233, 245, 255, 270, 277, 290, 291, 294, 305, 307, 326, 334, 356, 485, 510, 517, 564, 585, 601, 678, 680, 690, 694, 700, 710], "q = (1/2, 1/2, 0)": [57, 61, 76, 78, 88, 88, 100, 105, 113, 114, 130, 140, 153, 171, 181, 192, 196, 200, 211, 219, 233, 254, 262, 268, 269, 281, 281, 293, 315, 319, 322, 336, 361, 484, 508, 520, 577, 589, 590, 681, 682, 687, 688, 698, 706], "q = (1/2, 0, 0)": [58, 66, 73, 76, 83, 92, 99, 103, 114, 124, 129, 134, 156, 170, 178, 197, 206, 210, 214, 216, 220, 245, 258, 265, 273, 274, 292, 305, 309, 319, 331, 339, 349, 491, 508, 522, 545, 590, 605, 678, 680, 686, 686, 706, 710], "q = (1/2, 0, 1/2)": [60, 64, 71, 82, 83, 95, 96, 103, 109, 115, 131, 147, 159, 166, 179, 184, 202, 204, 213, 221, 234, 253, 254, 256, 273, 277, 290, 297, 308, 326, 333, 336, 349, 491, 507, 523, 548, 590, 604, 677, 681, 684, 687, 707, 708], "q = (1/2, 1/2, 1/2)": [60, 66, 71, 79, 84, 94, 100, 105, 116, 116, 120, 143, 155, 173, 184, 186, 201, 204, 213, 217, 234, 243, 262, 264, 271, 277, 288, 301, 314, 316, 323, 334, 361, 483, 508, 519, 567, 590, 597, 679, 683, 683, 689, 694, 713], "q = (0, 1/2, 0)": [60, 62, 64, 68, 84, 96, 103, 108, 117, 127, 130, 140, 153, 169, 189, 194, 199, 207, 211, 228, 234, 238, 256, 272, 279, 282, 289, 293, 304, 311, 323, 336, 356, 485, 510, 517, 558, 592, 599, 678, 680, 686, 690, 697, 720]}, "dispersion_cm-1": {"(ζ, 0, 0)": {"ζ = 0": [0, 0, 0, 78, 83, 93, 97, 103, 112, 126, 133, 160, 166, 167, 179, 189, 196, 206, 208, 216, 234, 250, 260, 266, 276, 281, 284, 300, 311, 314, 333, 339, 348, 480, 490, 521, 541, 585, 628, 676, 679, 681, 684, 707, 722], "ζ = 1/4": [37, 39, 59, 76, 85, 90, 99, 104, 113, 126, 132, 148, 159, 170, 175, 192, 199, 207, 209, 220, 235, 243, 261, 265, 271, 278, 293, 300, 311, 315, 324, 340, 354, 491, 494, 522, 545, 582, 620, 677, 679, 684, 689, 700, 718], "ζ = 1/2": [58, 66, 73, 76, 83, 92, 99, 103, 114, 124, 129, 134, 156, 170, 178, 197, 206, 210, 214, 216, 220, 245, 258, 265, 273, 274, 292, 305, 309, 319, 331, 339, 349, 491, 508, 522, 545, 590, 605, 678, 680, 686, 686, 706, 710]}, "(0, ζ, 0)": {"ζ = 0": [0, 0, 0, 78, 83, 92, 97, 103, 113, 126, 133, 160, 162, 167, 188, 189, 192, 202, 206, 216, 240, 251, 260, 270, 281, 284, 293, 300, 305, 314, 326, 333, 341, 480, 490, 519, 541, 590, 628, 676, 679, 681, 688, 707, 719], "ζ = 1/4*": [36, 40, 64, 74, 82, 87, 101, 107, 118, 120, 131, 153, 161, 166, 185, 193, 194, 204, 210, 228, 237, 242, 259, 271, 279, 284, 291, 295, 308, 310, 326, 332, 350, 483, 499, 516, 551, 586, 618, 677, 680, 685, 687, 701, 720], "ζ = 1/2": [60, 62, 64, 68, 84, 96, 103, 108, 117, 127, 130, 140, 153, 169, 189, 194, 199, 207, 211, 228, 234, 238, 256, 272, 279, 282, 289, 293, 304, 311, 323, 336, 356, 485, 510, 517, 558, 592, 599, 678, 680, 686, 690, 697, 720]}, "(0, 0, ζ)": {"ζ = 0": [0, 0, 0, 78, 83, 94, 97, 103, 111, 126, 133, 161, 165, 167, 178, 189, 190, 206, 211, 216, 234, 258, 260, 270, 275, 281, 284, 300, 306, 314, 327, 333, 355, 480, 490, 513, 524, 620, 628, 676, 678, 681, 683, 707, 714], "ζ = 1/4*": [21, 22, 30, 71, 76, 85, 104, 108, 112, 121, 132, 160, 166, 170, 178, 190, 191, 204, 209, 219, 236, 256, 258, 271, 273, 283, 285, 298, 308, 314, 327, 333, 354, 481, 491, 513, 524, 620, 628, 676, 678, 681, 683, 707, 714], "ζ = 1/2": [33, 34, 47, 62, 67, 77, 106, 110, 117, 119, 132, 154, 168, 171, 186, 186, 192, 201, 210, 220, 242, 249, 256, 270, 274, 283, 287, 296, 309, 314, 327, 334, 354, 481, 491, 513, 524, 619, 628, 677, 678, 681, 682, 708, 713]}}, "density_of_states": {"bin_width_cm-1": 40, "percent_of_modes": [1, 8, 12, 7, 9, 10, 10, 10, 7, 0, 0, 0, 6, 1, 3, 2, 2, 11, 0]}, "mean_frequency_cm-1": 308, "mean_frequency_by_element_cm-1": {"Zn": 184, "Sb": 245, "F": 329}, "debye_temperature_of_the_mean_frequency_K": 591, "widest_gap_cm-1": 119, "branch_groups": [{"branches": 33, "range_cm-1": [0, 361], "kinetic_energy_percent": {"F": 76, "Sb": 15}}, {"branches": 6, "range_cm-1": [480, 628], "kinetic_energy_percent": {"F": 96}}, {"branches": 6, "range_cm-1": [676, 724], "kinetic_energy_percent": {"F": 85, "Sb": 15}}], "zero_point_energy_meV_per_atom": 57.3, "vibrational_free_energy_meV_per_atom": {"50 K": 57, "100 K": 54, "200 K": 42, "298 K": 21, "600 K": -81, "1000 K": -273}, "vibrational_entropy_J_per_K_mol_atoms": {"50 K": 2.4, "100 K": 7.4, "200 K": 16.8, "298 K": 24.2, "600 K": 39.6, "1000 K": 51.8}, "isochoric_heat_capacity_J_per_K_mol_atoms": {"50 K": 4.5, "100 K": 10.2, "200 K": 16.9, "298 K": 20.1, "600 K": 23.4, "1000 K": 24.4}, "isochoric_specific_heat_at_298_K_J_per_g_K": 0.562, "mean_on_site_force_constant_N_per_m": {"Zn": 164, "Sb": 795, "F": 168}, "rms_displacement_along_one_axis_at_298_K_Å": {"Zn": 0.105, "Sb": 0.097, "F": 0.13}, "rms_displacement_along_one_axis_at_0_K_Å": {"Zn": 0.045, "Sb": 0.036, "F": 0.066}, "rms_displacement_by_axis_at_298_K_Å": {"Zn": {"a": 0.104, "b": 0.1, "c": 0.113}, "Sb": {"a": 0.097, "b": 0.094, "c": 0.101}, "F": {"a": 0.129, "b": 0.128, "c": 0.133}}}, "ground_state": {"method": "r²SCAN+rVV10", "program": "dft", "energy_above_hull_meV_per_atom": 0, "magnetic_order": "none"}, "notes_on_the_results": {"notes": ["The zone's boundary is listed only where a wave doubles the cell. The softest mode there has 44% of its kinetic energy on Sb, 42% on F and 14% on Zn, and moves the atoms mostly along b. F moves furthest.", "The displacements are rough, since they rest on long waves that slide layers, chains or molecules past one another."]}, "run_times": {"this_property": ["r²SCAN+rVV10 single point, 49 runs (15 atoms, 64 k-points): 9 to 29 s each on 4 vCPUs, summing to 16 min.", "r²SCAN+rVV10 single point, 260 runs: from 6 s (30 atoms, 32 k-points) to 89 s (60 atoms, 16 k-points) on 16 vCPUs, summing to 79 min.", "r²SCAN DFPT permittivity and Born charges with their ground state (15 atoms, 60 k-points, further k-points of its own for the field's response): 17 s on 16 vCPUs (AMD EPYC).", "phonopy, phonon spectrum and thermal properties from given force constants (15 atoms): 8 s on 4 vCPUs (AMD EPYC).", "phonopy, phonon density of states from given force constants (15 atoms): 4 s on 4 vCPUs (AMD EPYC).", "phonopy, phonon dispersion from given force constants (15 atoms): 2 s on 4 vCPUs (AMD EPYC).", "Together these used 22 vCPU-hours."]}}